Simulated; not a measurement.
{"material": "Fd-3m Si(110) on Pm-3m Ca₃BiN(110)", "family": "junctions of semiconductors and insulators", "design": {"substrate": "Ca3BiN", "film": "Si", "fit": 1}, "method": "One abrupt interface between two stoichiometric slabs in vacuum, at 0 K, with the film strained to the substrate. Indices are on the axes of each space group's standard setting. Each crystal was relaxed beforehand in r²SCAN+rVV10 in VASP. The learned potential PET-MAD ranked its faces and endings, and with D3 chose the arrangement, and but for magnetic metals and some other magnets set the film's thinning and inner displacements and each slab's far face, which DFT holds as they are. r²SCAN+rVV10 in our DFT code (PAW, 480 eV, dipole correction) relaxed up to 6 Å on each side of the interface, and the same atoms of each slab alone, for up to three pairs of endings. The values are those of the pair with the highest work of separation less the cost of its two cuts, which is the potential's less what the bare slabs gain in DFT. Band edges are those of the unstrained bulk crystals in HSE06, plus any spin–orbit shift, lined up by the atoms' potentials in each slab's middle, and followed to the interface along any field there. The spin–orbit shifts of Ca₃BiN are HSE06's own, on that build. They're how far the whole zone's edges move, against the mean potential, when the coupling is turned on.", "check_against_measurements": {"summary": "The valence offsets were compared with published measurements on 103 pairs, whatever face was measured, and the conduction offsets on 40, many of them derived from measured gaps. They were 0.91 and 0.93 eV off (root mean square). Half of the valence offsets were within 0.38 eV, but 19 missed by over 1 eV, and the worst by 3.9 eV. Sorted afterwards, those with a face that is said to be made neutral by a partly filled plane, or with a warning of a field, did no better than predicting no change, and those with a gap of over 6 eV were about 1.2 eV off. The work and the dipole are unchecked. About a fifth of the library was added after this comparison: most of its magnets, ordered alloys and semimetals, every crystal of over 24 atoms, and those with Pr, Nd or a noble gas.", "properties": {"valence offset": {"bar": "missed, with a mean error in a change of 0.92 eV, against a bar of 0.35 and 1.76 for predicting no change", "least_change_taken_as_resolved": "0.95 eV"}, "conduction offset": {"bar": "missed, with a mean error in a change of 0.70 eV, against a bar of 0.35 and 1.42 for predicting no change", "least_change_taken_as_resolved": "0.95 eV"}}}, "known_limit": "Our DFT code often warns that a k-mesh, which is shifted off Γ, lacks the crystal's symmetry. For 107 bulk crystals with that warning, the HSE06 gaps were within 0.1 eV of VASP's. Its effect on the slabs is untested.", "warnings": ["Nothing tests how far the two crystals would react in time, or whether this interface could be grown. Other faces, endings or oxygen contents can give very different values."], "caution": "Some of these results are doubtful; see the notes after them.", "substrate": {"formula": "Ca3BiN", "space_group": "Pm-3m", "lattice_lengths_A": [4.877, 4.877, 4.877], "face": "(110)", "cells_in_the_ending": 1, "outer_planes_before_relaxing": "Ca, CaBiN at 1.7 Å (the cut goes through a plane of Ca₂, and leaves it partly filled, with Ca)", "on_the_relaxed_bare_face": "each element's outermost atom lies at a depth of 0.0 Å for Ca, 1.3 Å for Bi and 1.4 Å for N", "hse06_gap_eV": 0.6, "r2scan_rvv10_gap_without_spin_orbit_coupling_eV": 0.7, "spin_orbit_coupling_included": true, "bare_ionisation_energy_eV": 1.73, "bare_electron_affinity_eV": 1.13}, "film": {"formula": "Si", "space_group": "Fd-3m", "lattice_lengths_A": [5.431, 5.431, 5.431], "face": "(110)", "cells_in_the_ending": 1, "outer_planes_before_relaxing": "Si₂, Si₂ at 1.9 Å", "note": "The lattice lengths are the unstrained crystal's, and the bare levels the strained film's.", "hse06_gap_eV": 1.12, "r2scan_rvv10_gap_without_spin_orbit_coupling_eV": 0.72, "spin_orbit_coupling_included": false, "bare_ionisation_energy_eV": 5.76, "bare_electron_affinity_eV": 4.65}, "fit": "3 cells of Si(110) on 2 of Ca₃BiN(110), with [1-1-2] along [1-10], in 67.3 Å² and 148 atoms; the film is strained by +3.7% and +3.7% in the plane and −1.6% along its normal", "values": {"valence_offset_eV": -1.07, "conduction_offset_eV": -0.56, "work_of_separation_J_per_m2": 1.17, "shortest_distance_across_A": 2.79, "interface_dipole_eV": 2.96, "alignment": "staggered (type II), with the lower conduction edge in Si and the higher valence edge in Ca₃BiN"}, "standard_errors": {}, "definitions": {"valence_offset_eV": "The film's valence edge less the substrate's.", "conduction_offset_eV": "The film's conduction edge less the substrate's.", "work_of_separation_J_per_m2": "The energy to part the interface into two relaxed slabs, with the film still strained.", "shortest_distance_across_A": "The shortest distance between an atom of the substrate and one of the film.", "interface_dipole_eV": "How far joining raises the film's levels against the substrate's, from where a common vacuum level puts them."}, "search": ["the learned potential PET-MAD, with D3's dispersion, relaxed 32 placings, and has a work of separation of 1.23 J/m² for this one", "Ca₃BiN ends, before relaxing and in one cell of its face, in Ca, CaBiN at 1.7 Å (the cut goes through a plane of Ca₂, and leaves it partly filled, with Ca)", "Si ends, before relaxing and in one cell of its face, in Si₂, Si₂ at 1.9 Å", "the far face of Si, away from the interface, is capped with hydrogen, which the count of atoms includes"], "other_endings": [], "bonding": "shortest distance across 2.79 Å (Si–Ca, the film's atom first); contacts within 1.17 times their covalent radii and 0.7 Å of both atoms' shortest: Si–Ca 14.9 per nm² at 2.79–3.30 Å, Si–Bi 3.0 per nm² at 2.80–2.82 Å", "structure": {"cell_A": [[0.0, 6.897, 0.0], [-9.754, 0.0, 0.0], [0.0, 0.0, 60.48]], "symbols": "Ca Ca Bi N Ca Ca Ca Bi N Ca Ca Ca Bi N Ca Ca Ca Bi N Ca Ca Ca Bi N Ca Ca Ca Bi N Ca Ca Ca Bi N Ca Ca Ca Bi N Ca Ca Ca Bi N Ca Ca Ca Bi N Ca Ca Ca Bi N Ca Ca Ca Bi N Ca Ca Ca Bi N Ca Ca Ca Bi N Ca Si Si Si Si Si Si Si Si Si Si Si Si Si Si Si Si Si Si Si Si Si Si Si Si H H Si Si Si Si Si Si Si Si Si Si Si Si Si Si Si Si Si Si Si Si Si Si Si Si H H Si Si Si Si Si Si Si Si Si Si Si Si Si Si Si Si Si Si Si Si Si Si Si Si H H", "substrate_atoms": 70, "positions_from_the_learned_potential_A": [[-2.44, 5.34, 6.9], [-4.88, 3.28, 8.22], [-4.88, 6.81, 8.25], [-2.44, 3.6, 8.26], [-2.44, 1.62, 9.78], [-2.44, 5.09, 10.09], [-4.88, 0.01, 11.67], [-4.88, 3.4, 11.69], [-2.44, 0.01, 11.69], [-2.44, 5.17, 13.38], [-2.44, 1.72, 13.38], [-4.88, 3.45, 15.11], [-4.88, 0.0, 15.11], [-2.44, 3.45, 15.11], [-2.44, 1.72, 16.83], [-2.44, 5.17, 16.83], [-4.88, 0.0, 18.56], [-4.88, 3.45, 18.56], [-2.44, 0.0, 18.56], [-2.44, 5.17, 20.28], [-2.44, 1.72, 20.28], [-4.88, 3.45, 22.0], [-4.88, 0.0, 22.0], [-2.44, 3.45, 22.0], [-2.44, 1.72, 23.73], [-2.44, 5.17, 23.73], [-4.9, 0.02, 25.38], [-4.87, 3.42, 25.39], [-2.46, 0.01, 25.5], [-2.49, 5.03, 27.0], [-2.53, 1.65, 27.34], [-4.86, 3.27, 29.15], [-4.96, 6.88, 28.98], [-2.43, 3.59, 28.73], [-2.36, 5.31, 30.28], [-7.32, 5.34, 6.9], [-9.75, 3.28, 8.22], [-0.0, 6.81, 8.25], [-7.32, 3.6, 8.26], [-7.31, 1.62, 9.78], [-7.31, 5.09, 10.09], [-9.75, 0.01, 11.67], [-0.0, 3.4, 11.69], [-7.32, 0.01, 11.69], [-7.32, 5.17, 13.38], [-7.32, 1.72, 13.38], [0.0, 3.45, 15.11], [0.0, 0.0, 15.11], [-7.32, 3.45, 15.11], [-7.32, 1.72, 16.83], [-7.32, 5.17, 16.83], [0.0, 0.0, 18.56], [0.0, 3.45, 18.56], [-7.32, 0.0, 18.56], [-7.32, 5.17, 20.28], [-7.32, 1.72, 20.28], [0.0, 3.45, 22.0], [0.0, 0.0, 22.0], [-7.32, 3.45, 22.0], [-7.32, 1.72, 23.73], [-7.32, 5.17, 23.73], [-9.73, 0.01, 25.45], [-0.01, 3.42, 25.4], [-7.31, 6.89, 25.4], [-7.24, 5.08, 27.14], [-7.24, 1.63, 27.28], [-0.04, 3.18, 28.76], [-9.59, 6.71, 28.93], [-7.3, 3.42, 28.67], [-7.65, 4.47, 30.58], [-9.47, 5.82, 52.3], [-2.1, 5.9, 52.3], [-9.46, 2.39, 50.47], [-8.62, 0.13, 50.47], [-9.46, 5.85, 48.59], [-2.12, 5.87, 48.59], [-9.45, 2.4, 46.71], [-8.62, 0.12, 46.71], [-9.45, 5.84, 44.82], [-2.12, 5.87, 44.82], [-9.45, 2.4, 42.93], [-8.62, 0.12, 42.93], [-9.45, 5.84, 41.04], [-2.12, 5.87, 41.04], [-9.45, 2.4, 39.15], [-8.62, 0.12, 39.15], [-9.45, 5.84, 37.26], [-2.12, 5.87, 37.26], [-9.47, 2.41, 35.4], [-8.6, 0.15, 35.35], [-9.38, 5.92, 33.4], [-2.0, 5.99, 33.55], [-9.59, 2.52, 31.68], [-8.59, 0.37, 31.49], [-9.02, 6.46, 53.58], [-2.56, 5.26, 53.58], [-2.97, 1.22, 52.3], [-5.36, 1.3, 52.3], [-2.96, 4.69, 50.47], [-2.12, 2.43, 50.47], [-2.95, 1.25, 48.59], [-5.37, 1.28, 48.59], [-2.95, 4.7, 46.71], [-2.12, 2.42, 46.71], [-2.95, 1.25, 44.82], [-5.37, 1.27, 44.82], [-2.95, 4.7, 42.93], [-2.12, 2.42, 42.93], [-2.95, 1.25, 41.04], [-5.37, 1.27, 41.04], [-2.95, 4.7, 39.15], [-2.12, 2.42, 39.15], [-2.95, 1.25, 37.26], [-5.37, 1.27, 37.26], [-2.95, 4.67, 35.34], [-2.12, 2.41, 35.39], [-2.96, 1.29, 33.47], [-5.36, 1.31, 33.44], [-3.12, 4.12, 32.74], [-2.22, 2.36, 31.47], [-2.52, 1.86, 53.58], [-5.81, 0.66, 53.58], [-6.22, 3.52, 52.3], [-8.61, 3.6, 52.3], [-6.21, 0.09, 50.47], [-5.37, 4.73, 50.47], [-6.21, 3.55, 48.59], [-8.62, 3.57, 48.59], [-6.2, 0.1, 46.71], [-5.37, 4.72, 46.71], [-6.2, 3.55, 44.82], [-8.62, 3.57, 44.82], [-6.2, 0.1, 42.93], [-5.37, 4.72, 42.93], [-6.2, 3.55, 41.04], [-8.62, 3.57, 41.04], [-6.2, 0.1, 39.15], [-5.37, 4.72, 39.15], [-6.2, 3.55, 37.26], [-8.62, 3.57, 37.26], [-6.19, 0.1, 35.34], [-5.39, 4.73, 35.39], [-6.26, 3.54, 33.55], [-8.67, 3.61, 33.55], [-6.08, 0.09, 31.52], [-5.18, 4.73, 31.83], [-5.77, 4.16, 53.58], [-9.06, 2.96, 53.58]], "relaxed_positions_A": [[-2.44, 5.34, 6.9], [-4.88, 3.28, 8.22], [-4.88, 6.81, 8.25], [-2.44, 3.6, 8.26], [-2.44, 1.62, 9.78], [-2.44, 5.09, 10.09], [-4.88, 0.01, 11.67], [-4.88, 3.4, 11.69], [-2.44, 0.01, 11.69], [-2.44, 5.17, 13.38], [-2.44, 1.72, 13.38], [-4.88, 3.45, 15.11], [-4.88, 0.0, 15.11], [-2.44, 3.45, 15.11], [-2.44, 1.72, 16.83], [-2.44, 5.17, 16.83], [-4.88, 0.0, 18.56], [-4.88, 3.45, 18.56], [-2.44, 0.0, 18.56], [-2.44, 5.17, 20.28], [-2.44, 1.72, 20.28], [-4.88, 3.45, 22.0], [-4.88, 0.0, 22.0], [-2.44, 3.45, 22.0], [-2.44, 1.72, 23.73], [-2.44, 5.17, 23.73], [-4.9, 0.01, 25.39], [-4.87, 3.42, 25.42], [-2.45, -0.01, 25.51], [-2.48, 5.02, 27.01], [-2.53, 1.62, 27.36], [-4.91, 3.29, 29.11], [-4.97, 6.88, 28.98], [-2.43, 3.57, 28.74], [-2.38, 5.27, 30.27], [-7.32, 5.34, 6.9], [-9.75, 3.28, 8.22], [-0.0, 6.81, 8.25], [-7.32, 3.6, 8.26], [-7.31, 1.62, 9.78], [-7.31, 5.09, 10.09], [-9.75, 0.01, 11.67], [-0.0, 3.4, 11.69], [-7.32, 0.01, 11.69], [-7.32, 5.17, 13.38], [-7.32, 1.72, 13.38], [0.0, 3.45, 15.11], [0.0, 0.0, 15.11], [-7.32, 3.45, 15.11], [-7.32, 1.72, 16.83], [-7.32, 5.17, 16.83], [0.0, 0.0, 18.56], [0.0, 3.45, 18.56], [-7.32, 0.0, 18.56], [-7.32, 5.17, 20.28], [-7.32, 1.72, 20.28], [0.0, 3.45, 22.0], [0.0, 0.0, 22.0], [-7.32, 3.45, 22.0], [-7.32, 1.72, 23.73], [-7.32, 5.17, 23.73], [-9.73, 0.01, 25.45], [-0.01, 3.42, 25.41], [-7.31, 6.88, 25.41], [-7.26, 5.08, 27.13], [-7.25, 1.63, 27.26], [-0.02, 3.19, 28.76], [-9.61, 6.72, 28.95], [-7.31, 3.43, 28.67], [-7.65, 4.52, 30.56], [-9.46, 5.81, 52.33], [-2.09, 5.89, 52.33], [-9.45, 2.38, 50.5], [-8.6, 0.13, 50.5], [-9.44, 5.84, 48.62], [-2.1, 5.87, 48.62], [-9.44, 2.39, 46.74], [-8.61, 0.12, 46.74], [-9.44, 5.84, 44.85], [-2.1, 5.86, 44.85], [-9.44, 2.39, 42.96], [-8.61, 0.12, 42.96], [-9.44, 5.84, 41.07], [-2.1, 5.86, 41.07], [-9.44, 2.39, 39.18], [-8.61, 0.12, 39.18], [-9.44, 5.84, 37.29], [-2.1, 5.86, 37.29], [-9.46, 2.41, 35.43], [-8.59, 0.15, 35.38], [-9.38, 5.93, 33.43], [-2.01, 6.05, 33.54], [-9.53, 2.55, 31.68], [-8.59, 0.39, 31.53], [-9.01, 6.45, 53.61], [-2.54, 5.25, 53.61], [-2.96, 1.22, 52.33], [-5.34, 1.29, 52.33], [-2.94, 4.68, 50.5], [-2.1, 2.43, 50.5], [-2.94, 1.24, 48.62], [-5.36, 1.27, 48.62], [-2.94, 4.69, 46.74], [-2.1, 2.41, 46.74], [-2.94, 1.24, 44.85], [-5.36, 1.26, 44.85], [-2.94, 4.69, 42.96], [-2.1, 2.41, 42.96], [-2.94, 1.24, 41.07], [-5.36, 1.26, 41.07], [-2.94, 4.69, 39.18], [-2.1, 2.41, 39.18], [-2.94, 1.24, 37.29], [-5.36, 1.26, 37.29], [-2.95, 4.67, 35.35], [-2.11, 2.39, 35.41], [-2.98, 1.33, 33.48], [-5.38, 1.31, 33.48], [-3.11, 4.16, 32.76], [-2.15, 2.44, 31.52], [-2.5, 1.86, 53.61], [-5.79, 0.66, 53.61], [-6.21, 3.52, 52.33], [-8.59, 3.59, 52.33], [-6.2, 0.08, 50.5], [-5.35, 4.72, 50.5], [-6.19, 3.54, 48.62], [-8.61, 3.57, 48.62], [-6.19, 0.09, 46.74], [-5.36, 4.71, 46.74], [-6.19, 3.54, 44.85], [-8.61, 3.56, 44.85], [-6.19, 0.09, 42.96], [-5.36, 4.71, 42.96], [-6.19, 3.54, 41.07], [-8.61, 3.56, 41.07], [-6.19, 0.09, 39.18], [-5.36, 4.71, 39.18], [-6.19, 3.54, 37.29], [-8.61, 3.56, 37.29], [-6.19, 0.1, 35.38], [-5.39, 4.72, 35.41], [-6.26, 3.54, 33.57], [-8.67, 3.62, 33.57], [-6.06, 0.08, 31.55], [-5.17, 4.71, 31.83], [-5.76, 4.16, 53.61], [-9.04, 2.95, 53.61]], "largest_force_eV_per_A": 0.045}, "notes_on_the_results": {"warnings": ["Ca₃BiN's bare levels, and so the dipole, are those of its partly filled plane, and may be far from a real surface's. So may the line-up, where the crystals hardly bond.", "Alone, the slab of Si has states deep in its gap, as a face that isn't fully reconstructed does. Its bare levels, the dipole and the work may therefore be far from a real surface's, and so may the line-up where the crystals hardly bond.", "The joined cell has rearranged, moving an atom of Si in Si by 1.3 Å, and another search could end elsewhere.", "The comparison with measurements had no search of the whole zone, and took every spin–orbit shift from r²SCAN, so it doesn't test how the edges of Ca₃BiN are found here."]}, "run_times": ["structure search with the learned potential PET-MAD and D3 (148 atoms): 343 s on 16 vCPUs (AMD EPYC).", "r²SCAN+rVV10 potentials and edges of a bulk crystal in our DFT code, 2 runs (2 to 5 atoms): 5 s each on 16 vCPUs (AMD EPYC, Intel Xeon).", "HSE06 band edges of a bulk crystal in our DFT code, 2 runs (2 to 5 atoms): 6 to 7 s each on 16 vCPUs (AMD EPYC, Intel Xeon).", "r²SCAN+rVV10 relaxation of a slab in our DFT code, 3 runs (70 to 148 atoms): 54 to 1,449 s each on 16 vCPUs (AMD EPYC, Intel Xeon).", "r²SCAN+rVV10 single point of a slab in our DFT code, 3 runs (70 to 148 atoms): 32 to 199 s each on 16 vCPUs (AMD EPYC, Intel Xeon).", "HSE06 band edges of Ca₃BiN, at listed points and over the zone, in our DFT code (5 atoms): 8 s on 16 vCPUs (AMD EPYC).", "HSE06 band edges of Ca₃BiN over the zone, without and with spin–orbit coupling, each started from r²SCAN, in our DFT code (5 atoms): 58 s on 16 vCPUs (Intel Xeon).", "HSE06 band edges of Si, at listed points and over the zone, in our DFT code (2 atoms): 7 s on 16 vCPUs (AMD EPYC)."]}